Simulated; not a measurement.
{"property": "segregation of a dopant, solute or vacancy to a planar fault", "host": "GaSb", "host_structure": "zinc-blende", "fault": "intrinsic stacking fault on (1 1 1)", "guest": "O on a site of Sb, at a charge of +1", "series": ["Guests on sites of Sb at the intrinsic stacking fault on (1 1 1) in zinc-blende GaSb"], "definition": "A segregation energy is that of the cell with the guest at a site, less that with it at the reference, 13.7 Å from the fault's middle. A negative one means that the fault binds the guest. The cell has a uniform background of opposite charge, and no free carriers. The record is for this charge alone, which needn't be the stable one. The fault is polar: in r²SCAN an electron's potential energy steps by −0.018 eV across it, as the height rises towards the cation face. So a positive guest lies 0.018 eV higher anywhere above the fault, until free carriers screen the step. Its energies are shifted to count from the crystal on the other side, with the repeated cell's own field taken out. Every method takes r²SCAN's step, so they agree more than they otherwise would.", "method": "r²SCAN, with plane waves and PAW, in a fixed periodic cell of 192 sites, in which the faults lie 28 Å apart and the guest 15.0 Å from its images. The learned potential PET-MAD, which knows no charge, relaxed 20 starts, with the guest or its neighbours pushed off each site. r²SCAN relaxed every atom, from each ideal site and from a form off it, and from six pushes of the guest or a neighbour, shaken and without symmetry. The plane waves faded out smoothly about a cutoff of 540 eV, with Gaussian smearing of 0.01 eV, and energies are taken to zero width. The k-mesh was 2×2×1, shifted off Γ. The DFT code's search for lower electronic states ran on each final structure, and included magnetic ones. HSE06 and PBEsol repeated the main sites as single points on r²SCAN's structures, at 510 and 510 eV. The structures were scaled by 0.997 for PBEsol, which brings the pure host to that functional's own volume. There is no spin–orbit coupling, and no vibration or temperature. Neighbours are listed out to 3.24 Å, or to 1.22 times the nearest one's distance if that is more.", "known_errors": "No segregation energy has been checked against a measurement. Wider or longer cells moved ten guests' energies by 0.003 eV (3%) on average, and at most by 0.019. A search with about three times the starts, and harder shakes, changed one of 32 cases drawn at random by over 0.01 eV: an interstitial H, by 0.08. None of those guests had a lone pair.", "segregation_energy_on_the_site_nearest_the_fault's_middle_eV": {"r2SCAN": -0.033, "HSE06": -0.037, "PBEsol": -0.042}, "agreement": "The methods agree on the sign. They span 0.009, or 24% of their mean size.", "sites": [{"height_ang": -0.45, "segregation_energy_eV": {"r2SCAN": -0.033, "HSE06": -0.037, "PBEsol": -0.042}, "r2SCAN": {"without_the_guest": {"stacking": "hexagonal", "neighbours_ang": "3 Ga at 2.658, 1 Ga at 2.670", "bader_charge_e": -0.39}, "neighbours_ang": "3 Ga at 2.012", "move_off_the_site_ang": 0.69, "bader_charge_e": -1.28, "gap_on_a_mesh_that_misses_the_band_edges_eV": 0.57}}, {"height_ang": 3.12, "segregation_energy_eV": {"r2SCAN": -0.017, "HSE06": -0.026, "PBEsol": -0.024}, "r2SCAN": {"without_the_guest": {"stacking": "hexagonal", "neighbours_ang": "3 Ga at 2.656, 1 Ga at 2.669", "bader_charge_e": -0.38}, "neighbours_ang": "1 Ga at 2.009, 2 Ga at 2.014", "move_off_the_site_ang": 0.69, "bader_charge_e": -1.28, "gap_on_a_mesh_that_misses_the_band_edges_eV": 0.59}}, {"height_ang": -4.0, "segregation_energy_eV": {"r2SCAN": 0.011}, "r2SCAN": {"without_the_guest": {"stacking": "cubic", "neighbours_ang": "4 Ga at 2.656", "bader_charge_e": -0.38}, "neighbours_ang": "3 Ga at 2.016", "move_off_the_site_ang": 0.64, "bader_charge_e": -1.28, "gap_on_a_mesh_that_misses_the_band_edges_eV": 0.53}}, {"height_ang": -11.08, "segregation_energy_eV": {"r2SCAN": 0.003}, "r2SCAN": {"without_the_guest": {"stacking": "cubic", "neighbours_ang": "4 Ga at 2.655", "bader_charge_e": -0.38}, "neighbours_ang": "3 Ga at 2.015", "move_off_the_site_ang": 0.64, "bader_charge_e": -1.28, "gap_on_a_mesh_that_misses_the_band_edges_eV": 0.5}}, {"height_ang": 13.74, "role": "the reference", "stands_at_eV": 0.018, "r2SCAN": {"without_the_guest": {"stacking": "cubic", "neighbours_ang": "4 Ga at 2.655", "bader_charge_e": -0.38}, "neighbours_ang": "3 Ga at 2.015", "move_off_the_site_ang": 0.64, "bader_charge_e": -1.28, "gap_on_a_mesh_that_misses_the_band_edges_eV": 0.49}}], "clean_fault_r2SCAN": {"energy_mJ_per_m2": 48.8, "expansion_along_the_normal_ang": 0.031, "volume_for_each_site_ang3": 28.86}, "perfect_crystal_r2SCAN": {"space_group": "F-43m (216)", "unstrained_cell_to_which_the_indices_refer": {"a_ang": 6.132, "b_ang": 6.132, "c_ang": 6.132, "alpha": 90.0, "beta": 90.0, "gamma": 90.0}, "bulk_modulus_at_fixed_shape_and_sites_GPa": 54, "unstrained_gap_eV": 0.42}, "structures_r2SCAN": {"about": "The atoms are those nearest the guest, in Å from it, with z along the fault's normal.", "cell_ang": [[13.009, -7.511, 0.0], [0.0, 15.021, 0.0], [0.0, 0.0, 28.356]], "at_a_height_of_-0.45_ang": ["O 0.000 0.000 0.000", "Ga 0.337 0.195 -1.973", "Ga 0.378 -1.786 0.848", "Ga -1.358 1.220 0.848", "Sb -1.647 -3.399 0.171", "Sb -3.768 0.274 0.171", "Ga 3.181 1.837 1.280", "Sb 0.519 -2.182 -3.244", "Sb -1.631 1.541 -3.244", "Sb 0.568 -2.063 3.599", "Sb -1.503 1.524 3.598", "Sb 2.634 -3.253 0.196", "Sb -1.501 3.908 0.196", "Sb 2.559 1.478 -3.124", "Ga -3.819 -2.205 1.092", "Ga -1.663 -3.475 -2.485", "Ga -3.841 0.299 -2.485", "Ga 0.570 0.330 4.699"], "at_the_reference": ["O 0.000 0.000 0.000", "Ga -1.376 -1.205 0.846", "Ga 0.334 -0.191 -1.978", "Ga 0.356 1.794 0.846", "Sb -3.790 -0.261 0.170", "Sb -1.669 3.413 0.170", "Sb -1.693 0.978 -3.279", "Ga 3.135 -1.810 1.271", "Sb 0.520 2.074 3.581", "Sb -1.537 -1.489 3.581", "Sb 0.484 -2.675 -3.164", "Sb 2.559 0.919 -3.164", "Sb 2.587 3.295 0.194", "Sb -1.561 -3.888 0.194", "Ga -3.841 2.218 1.086", "Ga -3.876 -0.274 -2.472", "Ga -1.701 3.494 -2.472"]}, "run_times": ["r²SCAN relaxation of the perfect crystal, in the DFT code (2 atoms): 9 s on 8 vCPUs (AMD EPYC).", "r²SCAN relaxation of a fault, with single points of it and of the perfect crystal, in the DFT code, 2 runs (16 to 28 atoms): 70 to 165 s each on 16 vCPUs (AMD EPYC).", "a search of a guest's sites and forms on the learned potential PET-MAD (192 atoms): 105 s on 16 vCPUs (AMD EPYC).", "r²SCAN runs of the wide cell without a guest, in the DFT code, 2 runs (192 atoms): 63 to 234 s each on 16 vCPUs (AMD EPYC).", "r²SCAN relaxation and single point of a guest at one site, in the DFT code, 40 runs (192 atoms): 1,168 to 7,010 s each on 16 vCPUs (AMD EPYC, Intel Xeon, Intel Xeon 6975P-C).", "HSE06 single points on r²SCAN's structures, in the DFT code (192 atoms): 164 s on one H100.", "PBEsol search for the perfect crystal's volume, in the DFT code (2 atoms): 5 s on 8 vCPUs (AMD EPYC).", "PBEsol single points on r²SCAN's structures, in the DFT code, 3 runs (192 atoms): 21 to 27 s each on one H100."]}